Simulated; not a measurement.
{"series": "Adsorption of the hydrogen halides on bare bixbyite Y₂O₃(111)", "what_changes": "the halogen", "about": "These values are gathered from the members' own records, and the series may have further members that aren't given here. A pair of members is compared in the methods that have both. The methods disagree on it if two put it in opposite orders, each by more than any stated margin, and it's otherwise too close to tell if one is within that margin. Signs are counted likewise. A percentage is null where the mean size is within the margin. Agreement between methods doesn't show that they're right.", "quantities": [{"quantity": "adsorption energy, in eV", "methods_and_checks": ["Plane-wave PAW DFT, with one adsorbate in a periodic slab's cell. A learned potential proposed the poses, r²SCAN+rVV10 relaxed the best, and the other functionals took its lowest structure, which they relaxed again on metals and left as it was elsewhere, so another form may be lower in them. Each value is for the lowest structure found in which the adsorbate stays whole, counted from the clean slab and the free adsorbate, and is negative for binding. A member that reacted in every start, or in effect in its lowest structure, is missing. Reactions weren't searched for and no barrier was calculated, so a member with no remark on a lower product may be only metastable too. Members can also differ in their cell, as each one's coverage shows, and unlike surfaces in their slab's thickness and in how fully they're ended."], "members": [{"member": "HCl", "note": "0.5 per nm²; Cl bonded to the surface's Y at 3.26 Å; the search also met a lower product of a reaction, at -3.52 eV in r²SCAN+rVV10; its class is unchecked against measurements", "r²SCAN+rVV10": -0.44, "rev-vdW-DF2": -0.37, "RPBE-D3": -0.3, "HSE06-D3": -0.44, "ωB97M-V": -0.44}, {"member": "HBr", "note": "0.5 per nm²; Br bonded to the surface's Y at 3.25 Å; the search also met a lower product of a reaction, at -3.66 eV in r²SCAN+rVV10; its class is unchecked against measurements", "r²SCAN+rVV10": -0.52, "rev-vdW-DF2": -0.45, "RPBE-D3": -0.38, "HSE06-D3": -0.55, "ωB97M-V": -0.52}], "agreement": {"margin": 0.05, "all methods": {"on_each_member's_sign": {"agree": 2, "disagree": 0}, "on_each_pair's_order": {"agree": 1, "disagree": 0}}, "rev-vdW-DF2 against r²SCAN+rVV10": {"on_each_member's_sign": {"agree": 2, "disagree": 0}, "on_each_pair's_order": {"agree": 1, "disagree": 0}, "mean_difference": 0.07, "mean_absolute_difference_as_percent_of_the_mean_size": 14.6, "mean_absolute_difference_in_changes_between_members_as_percent_of_their_mean_size": 0.0}, "RPBE-D3 against r²SCAN+rVV10": {"on_each_member's_sign": {"agree": 2, "disagree": 0}, "on_each_pair's_order": {"agree": 1, "disagree": 0}, "mean_difference": 0.14, "mean_absolute_difference_as_percent_of_the_mean_size": 29.2, "mean_absolute_difference_in_changes_between_members_as_percent_of_their_mean_size": 0.0}, "HSE06-D3 against r²SCAN+rVV10": {"on_each_member's_sign": {"agree": 2, "disagree": 0}, "on_each_pair's_order": {"agree": 1, "disagree": 0}, "mean_difference": -0.015, "mean_absolute_difference_as_percent_of_the_mean_size": 3.1, "mean_absolute_difference_in_changes_between_members_as_percent_of_their_mean_size": 37.5}, "ωB97M-V against r²SCAN+rVV10": {"on_each_member's_sign": {"agree": 2, "disagree": 0}, "on_each_pair's_order": {"agree": 1, "disagree": 0}, "mean_difference": 0.0, "mean_absolute_difference_as_percent_of_the_mean_size": 0.0, "mean_absolute_difference_in_changes_between_members_as_percent_of_their_mean_size": 0.0}}}]}